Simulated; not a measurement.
{"formula": "Cm2AsS", "space_group": "R-3m", "property": "altermagnetism and spin splitting", "method": {"name": "r²SCAN", "program": "dft", "known_error": "Its classing of a given order agreed with a second analysis for all 137 antiferromagnets in our tests, so it is as sure as the calculated order and structure."}, "notes": ["These values belong to the calculated collinear order, which may well not be the real one, and another order would have others.", "The values leave out spin–orbit coupling.", "The remaining notes are on the crystal's structure and ground state.", "Nearly all the compounds of Cm from which the hull is built are copies of like elements' compounds, so a missing competing phase is likelier than usual.", "r²SCAN can choose the wrong magnetic order in a metal."], "caution": "The crystal's structure or ground state is in some doubt; see the notes after the results.", "values": {"is_altermagnet": false, "largest_spin_moment_within_a_sphere_μB": 6.76}, "structure": {"cell": {"a": 4.114, "c": 19.918}, "sites": [["Cm", "6c", 0, 0, 0.2493], ["As", "3a", 0, 0, 0], ["S", "3b", 0, 0, 0.5]], "relaxed_in": "r²SCAN", "starting_structure": "a guess, made by putting other elements into another crystal's structure, with its cell estimated from like compounds, by learned potentials and a fit to DFT's volumes"}, "ground_state": {"method": "r²SCAN", "program": "dft", "energy_above_hull_meV_per_atom": 0, "magnetic_order": "antiferromagnetic"}, "notes_on_the_results": {"notes": ["In the calculated order, spins are opposed in 1/3 of the Cm–Cm pairs at 4.06 Å and in 5/9 at 4.11 Å. The real crystal's pattern can be another.", "It isn't an altermagnet, since a translation takes one spin's atoms to the other's, which makes the two spins' bands the same at every k-point. None of the orders that were searched is one.", "The remaining notes are on the crystal's structure and ground state.", "In its magnetic order, a distortion strains the crystal by up to 0.4%, which is averaged out in the structure that is given."]}}